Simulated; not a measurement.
{"material": "amorphous Si₇₄Al₂₁Ti₅ oxynitride with 17% N", "family": "silicate, aluminate and oxynitride glasses", "design": {"Al": 21, "Mg": 0, "Sr": 0, "La": 0, "Y": 0, "Sc": 0, "Ta": 0, "Ti": 5, "nitrogen": 17}, "nominal_atomic_percent": {"Si": 26.94, "Al": 7.65, "Ti": 1.82, "O": 52.78, "N": 10.81}, "method": "One small cell of this glass, which a learned potential quenched from the melt. r²SCAN in the DFT code relaxed the atoms without spin, in a cell whose volume the potential had set, and HSE06 was run on the result. A gap lies between a cell's highest filled and lowest empty levels at Γ, so tail and defect states count. The formation energy is from the elements' crystals and O₂ and N₂ molecules, with no correction. The quench is many orders of magnitude faster than any real melt's, and the glass has no hydrogen or pores, so a deposited film may be denser or lighter. This composition may crystallise, unmix or lose nitrogen when it is really melted.", "check_against_measurements": "None of these values has been checked against measurements.", "atoms_in_the_cell": {"Al": 6, "N": 8, "O": 41, "Si": 20, "Ti": 2}, "shows_crystalline_order": false, "formation_energy_ev_per_atom": -2.602, "r2scan_gap_ev": 2.222, "hse06_gap_ev": 3.429, "relaxation": {"converged": true, "steps": 9, "energy_change_ev": -0.122, "largest_force_left_ev_per_angstrom": 0.037}, "structure_from_the_learned_potential": {"cubic_cell_side_angstrom": 10.13, "positions_angstrom": {"Al": [[2.902, 0.759, 5.589], [0.194, 3.762, 2.984], [7.407, 2.679, 8.342], [3.567, 6.322, 5.946], [4.586, 2.322, 2.432], [7.873, 3.271, 5.329]], "N": [[1.879, 3.737, 1.746], [8.725, 0.614, 1.555], [6.324, 9.577, 5.026], [3.603, 0.297, 3.988], [5.833, 0.976, 2.639], [9.783, 4.885, 1.498], [5.176, 8.243, 3.224], [8.73, 2.89, 9.645]], "O": [[3.184, 1.496, 1.703], [7.351, 2.893, 1.939], [0.627, 3.942, 6.95], [9.401, 5.305, 8.903], [4.934, 9.662, 8.529], [8.576, 9.317, 6.402], [2.246, 2.315, 5.73], [4.295, 3.503, 3.628], [1.123, 10.09, 2.677], [4.257, 5.218, 9.079], [5.098, 3.539, 0.973], [9.979, 6.754, 4.046], [1.811, 6.308, 2.49], [1.863, 5.917, 10.047], [8.009, 1.606, 5.171], [4.143, 6.714, 0.976], [6.531, 0.919, 0.104], [5.782, 3.175, 8.568], [1.343, 4.575, 4.43], [2.263, 7.05, 5.083], [8.864, 4.412, 4.337], [4.782, 5.95, 4.747], [1.162, 1.494, 0.193], [7.322, 5.008, 0.376], [6.306, 3.906, 5.227], [7.429, 6.78, 4.693], [7.401, 8.867, 8.819], [2.985, 9.763, 6.863], [6.194, 5.111, 2.806], [8.2, 3.712, 7.064], [8.994, 9.759, 3.952], [10.058, 2.122, 3.385], [9.666, 0.021, 8.696], [5.766, 8.634, 0.684], [3.229, 7.662, 8.67], [3.231, 2.834, 9.556], [9.223, 6.008, 6.42], [7.457, 1.077, 7.746], [3.04, 4.782, 6.49], [3.254, 9.066, 1.584], [4.611, 7.684, 6.547]], "Si": [[1.381, 6.267, 4.027], [9.765, 0.61, 2.923], [3.929, 8.745, 7.655], [2.703, 0.091, 2.542], [8.893, 4.501, 0.113], [8.817, 6.008, 4.847], [5.374, 4.566, 4.135], [3.366, 6.416, 9.709], [5.276, 9.933, 3.72], [2.266, 2.522, 0.706], [7.147, 1.27, 1.614], [4.58, 8.108, 1.647], [6.157, 9.572, 9.586], [6.537, 4.231, 1.524], [7.939, 0.014, 5.134], [1.321, 5.27, 1.303], [1.881, 3.853, 5.916], [9.447, 4.759, 7.403], [4.595, 3.693, 9.453], [8.304, 9.858, 7.881]], "Ti": [[9.55, 1.255, 10.026], [5.889, 7.684, 4.873]]}}, "structure_relaxed_by_dft": {"cubic_cell_side_angstrom": 10.13, "positions_angstrom": {"Al": [[2.921, 0.795, 5.605], [0.215, 3.75, 2.981], [7.392, 2.635, 8.352], [3.559, 6.34, 5.906], [4.589, 2.3, 2.483], [7.851, 3.263, 5.336]], "N": [[1.908, 3.782, 1.762], [8.759, 0.639, 1.543], [6.324, 9.564, 5.033], [3.62, 0.317, 4.004], [5.854, 0.959, 2.644], [9.785, 4.871, 1.484], [5.156, 8.252, 3.221], [8.705, 2.866, 9.657]], "O": [[3.169, 1.514, 1.736], [7.334, 2.877, 1.945], [0.626, 3.955, 6.961], [9.388, 5.289, 8.908], [4.976, 9.64, 8.504], [8.594, 9.303, 6.395], [2.234, 2.339, 5.707], [4.287, 3.494, 3.658], [1.128, 10.061, 2.708], [4.269, 5.222, 9.095], [5.097, 3.535, 0.993], [9.957, 6.774, 4.045], [1.779, 6.346, 2.463], [1.858, 5.909, 10.014], [7.977, 1.601, 5.147], [4.097, 6.724, 0.986], [6.558, 0.883, 0.102], [5.76, 3.153, 8.566], [1.321, 4.608, 4.427], [2.263, 7.08, 5.04], [8.841, 4.403, 4.339], [4.786, 5.963, 4.722], [1.159, 1.533, 0.245], [7.302, 4.999, 0.371], [6.284, 3.904, 5.248], [7.43, 6.774, 4.678], [7.433, 8.843, 8.82], [3.003, 9.795, 6.875], [6.204, 5.088, 2.819], [8.199, 3.675, 7.074], [8.992, 9.761, 3.953], [10.103, 2.111, 3.397], [9.68, 0.035, 8.672], [5.767, 8.608, 0.667], [3.247, 7.658, 8.656], [3.222, 2.849, 9.572], [9.188, 5.999, 6.422], [7.431, 1.044, 7.731], [3.032, 4.808, 6.468], [3.283, 9.095, 1.587], [4.588, 7.697, 6.515]], "Si": [[1.364, 6.299, 4.007], [9.768, 0.607, 2.922], [3.947, 8.75, 7.648], [2.704, 0.1, 2.563], [8.873, 4.488, 0.116], [8.818, 5.991, 4.846], [5.374, 4.565, 4.144], [3.36, 6.417, 9.703], [5.286, 9.928, 3.722], [2.275, 2.559, 0.737], [7.174, 1.254, 1.603], [4.586, 8.109, 1.641], [6.188, 9.549, 9.575], [6.541, 4.219, 1.532], [7.95, 0.01, 5.146], [1.313, 5.288, 1.283], [1.857, 3.882, 5.911], [9.422, 4.744, 7.404], [4.599, 3.688, 9.475], [8.317, 9.844, 7.88]], "Ti": [[9.578, 1.262, 10.011], [5.909, 7.679, 4.85]]}}, "run_times": ["a learned potential's quench at 7 K/ps in LAMMPS, 4 melts to a run, 4 runs (398 to 401 atoms): 4,275 to 4,811 s each on 4 vCPUs (AMD EPYC).", "a learned potential's quench of 6 small cells in LAMMPS (77 atoms): 258 s on 4 vCPUs (AMD EPYC).", "r²SCAN relaxation, 6 runs (77 to 82 atoms): 24 to 71 s each on 16 vCPUs (AMD EPYC, Intel Xeon).", "r²SCAN single point, 6 runs (77 to 82 atoms): 5 to 9 s each on 16 vCPUs (AMD EPYC, Intel Xeon).", "HSE06 single point, 6 runs (77 to 82 atoms): 17 to 28 s each on 16 vCPUs (AMD EPYC, Intel Xeon)."]}